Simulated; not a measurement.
{"series": "Reactions with CH3CH2I in the gas: oxidative addition, by its C–I", "what_changes": "the precursor, which may be a fragment of one or the product of its earlier exchanges, and may never have been made", "about": "These values are gathered from the members' own records, and the series may have further members that aren't given here. A pair of members is compared in the methods that have both. The methods disagree on it if two put it in opposite orders, each by more than any stated margin, and it's otherwise too close to tell if one is within that margin. Signs are counted likewise. A percentage is null where the mean size is within the margin. Agreement between methods doesn't show that they're right.", "quantities": [{"quantity": "the reaction's enthalpy at 298 K, in kJ/mol", "methods_and_checks": ["Single points in def2-TZVPD in PySCF, on ωB97X-D3(BJ) structures (or in a few cases ωB97X-V's) that the learned potential OrbMol-v2 proposed, with harmonic thermal terms. Each is one reaction of free molecules in the gas, which was listed by rule, and the pair may react faster in another way. Against measurements on small molecules, ωB97M-V missed three of our five marks. Its reaction enthalpies are off by 7 kJ/mol on average (8%) in 27 cases with no transition metal, which passed, and by 20 (24%) in 14 with one, which missed. Its 16 rates of abstraction are off threefold on average, which passed. Its 12 other rates are off twentyfold, and their changes between like cases by 106%, which missed. The worst are its only two of transition metals: Ti(NMe2)4 with NH3 is ten million times too slow, for no known reason, and Fe(CO)4 with H2, which changes spin, 20,000 times too fast. Its 20 activation energies are off by 7 kJ/mol (42%), which missed. In that order CCSD(T), which lacks that Ti case, is off by 6%, 16%, elevenfold, eightfold and 21%. Four more cases have no calculated rate. Nearly all the rates are of silanes and germanes, and none is of Mo, W, Ru, Rh or Ir, nor of an exchange between centres, a silylation, an addition to an oxo or a transfer of O."], "members": [{"member": "Co(CH2CHCH2)(CO)2 + CH3CH2I → Co(CH2CHCH2)(C2H5)I(CO)2", "note": "Its own record has doubts.", "ωB97M-V": -48.2, "PW6B95-D3(BJ)": -39.5, "PBE0-D3(BJ)": -39.5, "r²SCAN-D4": -53.0}, {"member": "Co(CO)2(NO) + CH3CH2I → Co(C2H5)I(CO)2(NO)", "note": "Its own record has doubts.", "ωB97M-V": -46.3, "PW6B95-D3(BJ)": -44.4, "PBE0-D3(BJ)": -46.2, "r²SCAN-D4": -80.0}, {"member": "Co(CO)3 + CH3CH2I → Co(C2H5)I(CO)3", "note": "Its own record has doubts.", "ωB97M-V": -87.3, "PW6B95-D3(BJ)": -79.8, "PBE0-D3(BJ)": -78.5, "r²SCAN-D4": -88.7}, {"member": "CoCl2 + CH3CH2I → Co(C2H5)Cl2I (CoCl2 as a quartet)", "note": "Its own record has doubts.", "ωB97M-V": 95.0, "PW6B95-D3(BJ)": 72.2, "PBE0-D3(BJ)": 70.9, "r²SCAN-D4": 20.7}, {"member": "CoCp(CO) + CH3CH2I → Co(C2H5)CpI(CO) (Cp is cyclopentadienyl, C5H5) (CoCp(CO) as a triplet)", "note": "Its own record has doubts.", "ωB97M-V": -71.6, "PW6B95-D3(BJ)": -68.2, "PBE0-D3(BJ)": -68.5, "r²SCAN-D4": -123.9}, {"member": "Cu(acac) + CH3CH2I → Cu(C2H5)(acac)I (acac is acetylacetonate, C5H7O2)", "note": "Its own record has doubts.", "ωB97M-V": -47.3, "PW6B95-D3(BJ)": -62.9, "PBE0-D3(BJ)": -70.3, "r²SCAN-D4": -130.7}, {"member": "Cu(hfac) + CH3CH2I → Cu(C2H5)(hfac)I (hfac is hexafluoroacetylacetonate, C5HO2F6)", "note": "Its own record has doubts.", "ωB97M-V": -39.3, "PW6B95-D3(BJ)": -54.4, "PBE0-D3(BJ)": -60.4, "r²SCAN-D4": -120.0}, {"member": "CuCp + CH3CH2I → Cu(C2H5)CpI (Cp is cyclopentadienyl, C5H5)", "note": "Its own record has doubts.", "ωB97M-V": -75.6, "PW6B95-D3(BJ)": -95.6, "PBE0-D3(BJ)": -106.8, "r²SCAN-D4": -169.2}, {"member": "Ir(C2H4)(acac) + CH3CH2I → Ir(C2H4)(C2H5)(acac)I (acac is acetylacetonate, C5H7O2)", "note": "Its own record has doubts.", "ωB97M-V": -217.6, "PW6B95-D3(BJ)": -216.0, "PBE0-D3(BJ)": -222.1, "r²SCAN-D4": -235.6}, {"member": "Ir(C2H4)Cp + CH3CH2I → Ir(C2H4)(C2H5)CpI (Cp is cyclopentadienyl, C5H5)", "note": "Its own record has doubts.", "ωB97M-V": -203.3, "PW6B95-D3(BJ)": -196.0, "PBE0-D3(BJ)": -200.4, "r²SCAN-D4": -203.1}, {"member": "Ir(CH2CHCH2)(CO)2 + CH3CH2I → Ir(CH2CHCH2)(C2H5)I(CO)2", "note": "Its own record has doubts.", "ωB97M-V": -91.8, "PW6B95-D3(BJ)": -76.8, "PBE0-D3(BJ)": -83.6, "r²SCAN-D4": -80.6}, {"member": "Ir(CH2CHCH2)(CO)3 + CH3CH2I → Ir(CH2CHCH2)(C2H5)I(CO)3", "note": "Its own record has doubts.", "ωB97M-V": -50.0, "PW6B95-D3(BJ)": -38.4, "PBE0-D3(BJ)": -38.4, "r²SCAN-D4": -36.4}, {"member": "Ir(EtCp) + CH3CH2I → Ir(C2H5)(EtCp)I (EtCp is ethylcyclopentadienyl, C7H9) (Ir(EtCp) as a triplet)", "note": "Its own record has doubts.", "ωB97M-V": -390.8, "PW6B95-D3(BJ)": -391.1, "PBE0-D3(BJ)": -393.9, "r²SCAN-D4": -387.3}, {"member": "Ir(EtCp)(CO) + CH3CH2I → Ir(C2H5)(EtCp)I(CO) (EtCp is ethylcyclopentadienyl, C7H9) (Ir(EtCp)(CO) as a triplet)", "note": "Its own record has doubts.", "ωB97M-V": -272.9, "PW6B95-D3(BJ)": -266.8, "PBE0-D3(BJ)": -269.6, "r²SCAN-D4": -260.6}, {"member": "Ir(Me-amd)(CO) + CH3CH2I → Ir(Me-amd)(C2H5)I(CO) (Me-amd is N,N'-dimethylacetamidinate, C4H9N2)", "note": "Its own record has doubts.", "ωB97M-V": -241.8, "PW6B95-D3(BJ)": -236.7, "PBE0-D3(BJ)": -246.9, "r²SCAN-D4": -254.3}, {"member": "Ir(Me-amd)(CO)2 + CH3CH2I → Ir(Me-amd)(C2H5)I(CO)2 (Me-amd is N,N'-dimethylacetamidinate, C4H9N2)", "note": "Its own record has doubts.", "ωB97M-V": -104.7, "PW6B95-D3(BJ)": -90.5, "PBE0-D3(BJ)": -100.6, "r²SCAN-D4": -102.3}, {"member": "Ir(MeCp) + CH3CH2I → Ir(C2H5)(MeCp)I (MeCp is methylcyclopentadienyl, C6H7) (Ir(MeCp) as a triplet)", "note": "Its own record has doubts.", "ωB97M-V": -387.5, "PW6B95-D3(BJ)": -387.5, "PBE0-D3(BJ)": -391.2, "r²SCAN-D4": -385.0}, {"member": "Ir(acac) + CH3CH2I → Ir(C2H5)(acac)I (acac is acetylacetonate, C5H7O2)", "note": "Its own record has doubts.", "ωB97M-V": -348.5, "PW6B95-D3(BJ)": -345.1, "PBE0-D3(BJ)": -355.0, "r²SCAN-D4": -361.9}, {"member": "Ir(acac)(CO) + CH3CH2I → Ir(C2H5)(acac)I(CO) (acac is acetylacetonate, C5H7O2)", "note": "Its own record has doubts.", "ωB97M-V": -236.3, "PW6B95-D3(BJ)": -231.3, "PBE0-D3(BJ)": -239.7, "r²SCAN-D4": -246.9}, {"member": "Ir(acac)(CO)2 + CH3CH2I → Ir(C2H5)(acac)I(CO)2 (acac is acetylacetonate, C5H7O2)", "note": "Its own record has doubts.", "ωB97M-V": -75.2, "PW6B95-D3(BJ)": -60.9, "PBE0-D3(BJ)": -70.8, "r²SCAN-D4": -76.3}, {"member": "Ir(acac)(cod) + CH3CH2I → Ir(C2H5)(acac)(cod)I (acac is acetylacetonate, C5H7O2) (cod is 1,5-cyclooctadiene, C8H12)", "note": "Its own record has doubts.", "ωB97M-V": -52.5, "PW6B95-D3(BJ)": -46.7, "PBE0-D3(BJ)": -42.0, "r²SCAN-D4": -53.2}, {"member": "Ir(hfac)(CO) + CH3CH2I → Ir(C2H5)(hfac)I(CO) (hfac is hexafluoroacetylacetonate, C5HO2F6)", "note": "Its own record has doubts.", "ωB97M-V": -236.0, "PW6B95-D3(BJ)": -231.6, "PBE0-D3(BJ)": -239.5, "r²SCAN-D4": -248.2}, {"member": "Ir(hfac)(CO)2 + CH3CH2I → Ir(C2H5)(hfac)I(CO)2 (hfac is hexafluoroacetylacetonate, C5HO2F6)", "note": "Its own record has doubts.", "ωB97M-V": -67.8, "PW6B95-D3(BJ)": -52.8, "PBE0-D3(BJ)": -63.6, "r²SCAN-D4": -69.8}, {"member": "IrCl(CO)2 + CH3CH2I → Ir(C2H5)ClI(CO)2", "note": "Its own record has doubts.", "ωB97M-V": -119.5, "PW6B95-D3(BJ)": -114.3, "PBE0-D3(BJ)": -120.1, "r²SCAN-D4": -125.4}, {"member": "IrCl(CO)3 + CH3CH2I → Ir(C2H5)ClI(CO)3", "note": "Its own record has doubts.", "ωB97M-V": -52.7, "PW6B95-D3(BJ)": -39.8, "PBE0-D3(BJ)": -48.6, "r²SCAN-D4": -50.7}, {"member": "IrCl3 + CH3CH2I → Ir(C2H5)Cl3I (IrCl3 as a triplet)", "note": "Its own record has doubts.", "ωB97M-V": -79.8, "PW6B95-D3(BJ)": -90.1, "PBE0-D3(BJ)": -91.5, "r²SCAN-D4": -98.5}, {"member": "IrCp + CH3CH2I → Ir(C2H5)CpI (Cp is cyclopentadienyl, C5H5) (IrCp as a triplet)", "note": "Its own record has doubts.", "ωB97M-V": -382.6, "PW6B95-D3(BJ)": -384.4, "PBE0-D3(BJ)": -389.2, "r²SCAN-D4": -386.5}, {"member": "IrH(CO)3 + CH3CH2I → IrH(C2H5)I(CO)3", "note": "Its own record has doubts.", "ωB97M-V": -118.9, "PW6B95-D3(BJ)": -99.9, "PBE0-D3(BJ)": -111.2, "r²SCAN-D4": -109.4}, {"member": "IrH(PF3)3 + CH3CH2I → IrH(C2H5)I(PF3)3", "note": "Its own record has doubts.", "ωB97M-V": -139.7, "PW6B95-D3(BJ)": -128.2, "PBE0-D3(BJ)": -137.8, "r²SCAN-D4": -137.3}, {"member": "Mo(C6H6)(CO)2 + CH3CH2I → Mo(C2H5)(C6H6)I(CO)2 (C6H6 is benzene, C6H6)", "note": "Its own record has doubts.", "ωB97M-V": -151.9, "PW6B95-D3(BJ)": -142.6, "PBE0-D3(BJ)": -138.8, "r²SCAN-D4": -139.8}, {"member": "Mo(CH2CHCH2)Cp(CO) + CH3CH2I → Mo(CH2CHCH2)(C2H5)CpI(CO) (Cp is cyclopentadienyl, C5H5)", "note": "Its own record has doubts.", "ωB97M-V": -101.7, "PW6B95-D3(BJ)": -107.9, "PBE0-D3(BJ)": -102.5, "r²SCAN-D4": -101.7}, {"member": "Mo(CH2CHCHCH2)2 + CH3CH2I → Mo(CH2CHCHCH2)2(C2H5)I (Mo(CH2CHCHCH2)2 as a triplet)", "note": "Its own record has doubts.", "ωB97M-V": -158.6, "PW6B95-D3(BJ)": -178.0, "PBE0-D3(BJ)": -156.1, "r²SCAN-D4": -156.3}, {"member": "Mo(CO)5 + CH3CH2I → Mo(C2H5)I(CO)5", "note": "Its own record has doubts.", "ωB97M-V": -54.2, "PW6B95-D3(BJ)": -35.7, "PBE0-D3(BJ)": -34.4, "r²SCAN-D4": -33.2}, {"member": "Mo(EtCp)2 + CH3CH2I → Mo(C2H5)(EtCp)2I (EtCp is ethylcyclopentadienyl, C7H9) (Mo(EtCp)2 as a triplet)", "note": "Its own record has doubts.", "ωB97M-V": -154.1, "PW6B95-D3(BJ)": -172.4, "PBE0-D3(BJ)": -155.1, "r²SCAN-D4": -159.5}, {"member": "MoBr4 + CH3CH2I → Mo(C2H5)Br4I (MoBr4 as a triplet)", "note": "Its own record has doubts.", "ωB97M-V": 148.8, "PW6B95-D3(BJ)": 102.8, "PBE0-D3(BJ)": 114.3, "r²SCAN-D4": 92.4}, {"member": "MoCp(CO)(NO) + CH3CH2I → Mo(C2H5)CpI(CO)(NO) (Cp is cyclopentadienyl, C5H5)", "note": "Its own record has doubts.", "ωB97M-V": -160.4, "PW6B95-D3(BJ)": -159.4, "PBE0-D3(BJ)": -160.1, "r²SCAN-D4": -165.1}, {"member": "MoCp2 + CH3CH2I → Mo(C2H5)Cp2I (Cp is cyclopentadienyl, C5H5) (MoCp2 as a triplet)", "note": "Its own record has doubts.", "ωB97M-V": -147.7, "PW6B95-D3(BJ)": -166.1, "PBE0-D3(BJ)": -152.5, "r²SCAN-D4": -158.2}, {"member": "MoHCp(CO)2 + CH3CH2I → MoH(C2H5)CpI(CO)2 (Cp is cyclopentadienyl, C5H5)", "note": "Its own record has doubts.", "ωB97M-V": -135.0, "PW6B95-D3(BJ)": -132.7, "PBE0-D3(BJ)": -134.7, "r²SCAN-D4": -133.7}, {"member": "NbCp(CO)3 + CH3CH2I → Nb(C2H5)CpI(CO)3 (Cp is cyclopentadienyl, C5H5)", "note": "Its own record has doubts.", "ωB97M-V": -172.4, "PW6B95-D3(BJ)": -158.6, "PBE0-D3(BJ)": -149.5, "r²SCAN-D4": -139.4}, {"member": "NbHCp2 + CH3CH2I → NbH(C2H5)Cp2I (Cp is cyclopentadienyl, C5H5) (NbHCp2 as a triplet)", "note": "Its own record has doubts.", "ωB97M-V": -146.4, "PW6B95-D3(BJ)": -167.7, "PBE0-D3(BJ)": -154.9, "r²SCAN-D4": -154.8}, {"member": "Ni(CO)3 + CH3CH2I → Ni(C2H5)I(CO)3", "note": "Its own record has doubts.", "ωB97M-V": -7.4, "PW6B95-D3(BJ)": -4.8, "PBE0-D3(BJ)": -6.9, "r²SCAN-D4": -21.9}, {"member": "Ni(PF3)3 + CH3CH2I → Ni(C2H5)I(PF3)3", "note": "Its own record has doubts.", "ωB97M-V": -48.4, "PW6B95-D3(BJ)": -51.6, "PBE0-D3(BJ)": -53.9, "r²SCAN-D4": -74.8}, {"member": "NiCl2 + CH3CH2I → Ni(C2H5)Cl2I (NiCl2 as a triplet) (Ni(C2H5)Cl2I as a triplet)", "note": "Its own record has doubts.", "ωB97M-V": 92.0, "PW6B95-D3(BJ)": 73.6, "PBE0-D3(BJ)": 74.1, "r²SCAN-D4": 34.3}, {"member": "Pt(CH2CHCH2)2 + CH3CH2I → Pt(CH2CHCH2)2(C2H5)I", "note": "Its own record has doubts.", "ωB97M-V": -7.0, "PW6B95-D3(BJ)": -7.5, "PBE0-D3(BJ)": -13.2, "r²SCAN-D4": -21.8}, {"member": "Pt(CH3)2 + CH3CH2I → Pt(C2H5)(CH3)2I", "note": "Its own record has doubts.", "ωB97M-V": -130.7, "PBE0-D3(BJ)": -138.7, "r²SCAN-D4": -151.8}, {"member": "Pt(CH3)2(CO) + CH3CH2I → Pt(C2H5)(CH3)2I(CO)", "note": "Its own record has doubts.", "ωB97M-V": -77.7, "PW6B95-D3(BJ)": -71.7, "PBE0-D3(BJ)": -79.2, "r²SCAN-D4": -88.4}, {"member": "Pt(CH3)2(CO)2 + CH3CH2I → Pt(C2H5)(CH3)2I(CO)2", "note": "Its own record has doubts.", "ωB97M-V": -6.9, "PW6B95-D3(BJ)": 0.5, "PBE0-D3(BJ)": -3.9, "r²SCAN-D4": -7.8}, {"member": "Pt(CH3)2(cod) + CH3CH2I → Pt(C2H5)(CH3)2(cod)I (cod is 1,5-cyclooctadiene, C8H12)", "note": "Its own record has doubts.", "ωB97M-V": -14.9, "PW6B95-D3(BJ)": -17.8, "PBE0-D3(BJ)": -6.1, "r²SCAN-D4": -7.1}, {"member": "Pt(PF3)3 + CH3CH2I → Pt(C2H5)I(PF3)3", "note": "Its own record has doubts.", "ωB97M-V": -46.3, "PW6B95-D3(BJ)": -40.9, "PBE0-D3(BJ)": -50.7, "r²SCAN-D4": -56.1}, {"member": "Pt(acac)2 + CH3CH2I → Pt(C2H5)(acac)2I (acac is acetylacetonate, C5H7O2)", "note": "Its own record has doubts.", "ωB97M-V": -27.4, "PW6B95-D3(BJ)": -24.4, "PBE0-D3(BJ)": -35.6, "r²SCAN-D4": -58.1}, {"member": "PtCl2(CO) + CH3CH2I → Pt(C2H5)Cl2I(CO)", "note": "Its own record has doubts.", "ωB97M-V": -66.3, "PW6B95-D3(BJ)": -71.6, "PBE0-D3(BJ)": -75.6, "r²SCAN-D4": -89.2}, {"member": "PtCl2(CO)2 + CH3CH2I → Pt(C2H5)Cl2I(CO)2", "note": "Its own record has doubts.", "ωB97M-V": 51.8, "PW6B95-D3(BJ)": 56.3, "PBE0-D3(BJ)": 55.7, "r²SCAN-D4": 51.2}, {"member": "Rh(C2H4)(acac) + CH3CH2I → Rh(C2H4)(C2H5)(acac)I (acac is acetylacetonate, C5H7O2)", "note": "Its own record has doubts.", "ωB97M-V": -138.6, "PW6B95-D3(BJ)": -143.0, "PBE0-D3(BJ)": -145.8, "r²SCAN-D4": -174.9}, {"member": "Rh(C2H4)2(acac) + CH3CH2I → Rh(C2H4)2(C2H5)(acac)I (acac is acetylacetonate, C5H7O2)", "note": "Its own record has doubts.", "ωB97M-V": -15.2, "PW6B95-D3(BJ)": -14.6, "PBE0-D3(BJ)": -2.6, "r²SCAN-D4": -16.1}, {"member": "Rh(C2H4)Cp + CH3CH2I → Rh(C2H4)(C2H5)CpI (Cp is cyclopentadienyl, C5H5)", "note": "Its own record has doubts.", "ωB97M-V": -145.8, "PW6B95-D3(BJ)": -146.1, "PBE0-D3(BJ)": -149.0, "r²SCAN-D4": -164.8}, {"member": "Rh(CH2CHCH2)(CO) + CH3CH2I → Rh(CH2CHCH2)(C2H5)I(CO)", "note": "Its own record has doubts.", "ωB97M-V": -134.4, "PW6B95-D3(BJ)": -130.6, "PBE0-D3(BJ)": -137.7, "r²SCAN-D4": -158.6}, {"member": "Rh(CH2CHCH2)(CO)2 + CH3CH2I → Rh(CH2CHCH2)(C2H5)I(CO)2", "note": "Its own record has doubts.", "ωB97M-V": -39.4, "PW6B95-D3(BJ)": -32.0, "PBE0-D3(BJ)": -35.5, "r²SCAN-D4": -43.7}, {"member": "Rh(EtCp) + CH3CH2I → Rh(C2H5)(EtCp)I (EtCp is ethylcyclopentadienyl, C7H9) (Rh(EtCp) as a triplet)", "note": "Its own record has doubts.", "ωB97M-V": -256.4, "PW6B95-D3(BJ)": -264.9, "PBE0-D3(BJ)": -270.9, "r²SCAN-D4": -304.3}, {"member": "Rh(EtCp)(CO) + CH3CH2I → Rh(C2H5)(EtCp)I(CO) (EtCp is ethylcyclopentadienyl, C7H9)", "note": "Its own record has doubts.", "ωB97M-V": -196.2, "PW6B95-D3(BJ)": -194.1, "PBE0-D3(BJ)": -201.5, "r²SCAN-D4": -214.5}, {"member": "Rh(Me-amd)(CO) + CH3CH2I → Rh(Me-amd)(C2H5)I(CO) (Me-amd is N,N'-dimethylacetamidinate, C4H9N2)", "note": "Its own record has doubts.", "ωB97M-V": -169.9, "PW6B95-D3(BJ)": -170.8, "PBE0-D3(BJ)": -179.7, "r²SCAN-D4": -202.9}, {"member": "Rh(Me-amd)(CO)2 + CH3CH2I → Rh(Me-amd)(C2H5)I(CO)2 (Me-amd is N,N'-dimethylacetamidinate, C4H9N2)", "note": "Its own record has doubts.", "ωB97M-V": -53.0, "PW6B95-D3(BJ)": -45.8, "PBE0-D3(BJ)": -50.9, "r²SCAN-D4": -62.5}, {"member": "Rh(MeCp) + CH3CH2I → Rh(C2H5)(MeCp)I (MeCp is methylcyclopentadienyl, C6H7) (Rh(MeCp) as a triplet)", "note": "Its own record has doubts.", "ωB97M-V": -252.2, "PW6B95-D3(BJ)": -260.1, "PBE0-D3(BJ)": -267.2, "r²SCAN-D4": -301.7}, {"member": "Rh(acac)(CO) + CH3CH2I → Rh(C2H5)(acac)I(CO) (acac is acetylacetonate, C5H7O2)", "note": "Its own record has doubts.", "ωB97M-V": -158.4, "PW6B95-D3(BJ)": -159.7, "PBE0-D3(BJ)": -167.2, "r²SCAN-D4": -192.7}, {"member": "Rh(acac)(cod) + CH3CH2I → Rh(C2H5)(acac)(cod)I (acac is acetylacetonate, C5H7O2) (cod is 1,5-cyclooctadiene, C8H12)", "note": "Its own record has doubts.", "ωB97M-V": 3.6, "PW6B95-D3(BJ)": 5.3, "PBE0-D3(BJ)": 17.2, "r²SCAN-D4": 3.2}, {"member": "Rh(hfac)(CO) + CH3CH2I → Rh(C2H5)(hfac)I(CO) (hfac is hexafluoroacetylacetonate, C5HO2F6)", "note": "Its own record has doubts.", "ωB97M-V": -154.7, "PW6B95-D3(BJ)": -157.8, "PBE0-D3(BJ)": -165.8, "r²SCAN-D4": -194.7}, {"member": "Rh(hfac)(CO)2 + CH3CH2I → Rh(C2H5)(hfac)I(CO)2 (hfac is hexafluoroacetylacetonate, C5HO2F6)", "note": "Its own record has doubts.", "ωB97M-V": -9.1, "PW6B95-D3(BJ)": -4.0, "PBE0-D3(BJ)": -7.1, "r²SCAN-D4": -27.4}, {"member": "RhCl(CO) + CH3CH2I → Rh(C2H5)ClI(CO) (RhCl(CO) as a triplet)", "note": "Its own record has doubts.", "ωB97M-V": -148.1, "PW6B95-D3(BJ)": -162.7, "PBE0-D3(BJ)": -163.2, "r²SCAN-D4": -200.7}, {"member": "RhCl(CO)2 + CH3CH2I → Rh(C2H5)ClI(CO)2", "note": "Its own record has doubts.", "ωB97M-V": -76.3, "PW6B95-D3(BJ)": -71.7, "PBE0-D3(BJ)": -69.8, "r²SCAN-D4": -78.3}, {"member": "RhCl(PF3) + CH3CH2I → Rh(C2H5)ClI(PF3) (RhCl(PF3) as a triplet)", "note": "Its own record has doubts.", "ωB97M-V": -168.2, "PW6B95-D3(BJ)": -180.9, "PBE0-D3(BJ)": -181.5, "r²SCAN-D4": -219.7}, {"member": "RhCl(PF3)2 + CH3CH2I → Rh(C2H5)ClI(PF3)2", "note": "Its own record has doubts.", "ωB97M-V": -85.2, "PW6B95-D3(BJ)": -92.5, "PBE0-D3(BJ)": -95.6, "r²SCAN-D4": -113.6}, {"member": "RhCl3 + CH3CH2I → Rh(C2H5)Cl3I (Rh(C2H5)Cl3I as a triplet)", "note": "Its own record has doubts.", "ωB97M-V": -27.3, "PW6B95-D3(BJ)": -52.5, "PBE0-D3(BJ)": -58.5, "r²SCAN-D4": -84.9}, {"member": "RhCp + CH3CH2I → Rh(C2H5)CpI (Cp is cyclopentadienyl, C5H5) (RhCp as a triplet)", "note": "Its own record has doubts.", "ωB97M-V": -240.9, "PW6B95-D3(BJ)": -249.7, "PBE0-D3(BJ)": -257.0, "r²SCAN-D4": -293.0}, {"member": "RhCp(CO) + CH3CH2I → Rh(C2H5)CpI(CO) (Cp is cyclopentadienyl, C5H5)", "note": "Its own record has doubts.", "ωB97M-V": -188.8, "PW6B95-D3(BJ)": -186.6, "PBE0-D3(BJ)": -194.7, "r²SCAN-D4": -210.7}, {"member": "RhH(CO)3 + CH3CH2I → RhH(C2H5)I(CO)3", "note": "Its own record has doubts.", "ωB97M-V": -61.2, "PW6B95-D3(BJ)": -49.4, "PBE0-D3(BJ)": -57.5, "r²SCAN-D4": -67.7}, {"member": "Ru(C2H5)Cp(CO) + CH3CH2I → Ru(C2H5)2CpI(CO) (Cp is cyclopentadienyl, C5H5)", "note": "Its own record has doubts.", "ωB97M-V": -38.1, "PW6B95-D3(BJ)": -39.3, "PBE0-D3(BJ)": -38.8, "r²SCAN-D4": -47.9}, {"member": "Ru(C6H6) + CH3CH2I → Ru(C2H5)(C6H6)I (C6H6 is benzene, C6H6) (Ru(C6H6) as a triplet)", "note": "Its own record has doubts.", "ωB97M-V": -287.0, "PW6B95-D3(BJ)": -290.1, "PBE0-D3(BJ)": -292.6, "r²SCAN-D4": -315.3}, {"member": "Ru(CH2CHCH2)2 + CH3CH2I → Ru(CH2CHCH2)2(C2H5)I", "note": "Its own record has doubts.", "ωB97M-V": -153.9, "PW6B95-D3(BJ)": -156.7, "PBE0-D3(BJ)": -159.0, "r²SCAN-D4": -170.4}, {"member": "Ru(CH2CHCHCH2)(CO)2 + CH3CH2I → Ru(CH2CHCHCH2)(C2H5)I(CO)2", "note": "Its own record has doubts.", "ωB97M-V": -97.6, "PW6B95-D3(BJ)": -86.1, "PBE0-D3(BJ)": -84.6, "r²SCAN-D4": -84.2}, {"member": "Ru(CH3)Cp(CO) + CH3CH2I → Ru(C2H5)(CH3)CpI(CO) (Cp is cyclopentadienyl, C5H5)", "note": "Its own record has doubts.", "ωB97M-V": -97.2, "PW6B95-D3(BJ)": -98.0, "PBE0-D3(BJ)": -101.6, "r²SCAN-D4": -108.5}, {"member": "Ru(CO)3 + CH3CH2I → Ru(C2H5)I(CO)3", "note": "Its own record has doubts.", "ωB97M-V": -240.9, "PW6B95-D3(BJ)": -222.5, "PBE0-D3(BJ)": -227.3, "r²SCAN-D4": -232.9}, {"member": "Ru(CO)4 + CH3CH2I → Ru(C2H5)I(CO)4", "note": "Its own record has doubts.", "ωB97M-V": -165.1, "PW6B95-D3(BJ)": -140.0, "PBE0-D3(BJ)": -144.8, "r²SCAN-D4": -145.1}, {"member": "Ru(Me-amd)2(CO) + CH3CH2I → Ru(Me-amd)2(C2H5)I(CO) (Me-amd is N,N'-dimethylacetamidinate, C4H9N2)", "note": "Its own record has doubts.", "ωB97M-V": -52.3, "PW6B95-D3(BJ)": -50.7, "PBE0-D3(BJ)": -49.8, "r²SCAN-D4": -68.2}, {"member": "Ru(PhEt) + CH3CH2I → Ru(C2H5)(PhEt)I (PhEt is ethylbenzene, C8H10) (Ru(PhEt) as a triplet)", "note": "Its own record has doubts.", "ωB97M-V": -299.5, "PW6B95-D3(BJ)": -303.8, "PBE0-D3(BJ)": -303.4, "r²SCAN-D4": -323.2}, {"member": "Ru(acac)2(CO) + CH3CH2I → Ru(C2H5)(acac)2I(CO) (acac is acetylacetonate, C5H7O2)", "note": "Its own record has doubts.", "ωB97M-V": 27.0, "PW6B95-D3(BJ)": 30.0, "PBE0-D3(BJ)": 28.8, "r²SCAN-D4": 2.2}, {"member": "Ru(cod)(CO)2 + CH3CH2I → Ru(C2H5)(cod)I(CO)2 (cod is 1,5-cyclooctadiene, C8H12)", "note": "Its own record has doubts.", "ωB97M-V": -153.1, "PW6B95-D3(BJ)": -136.5, "PBE0-D3(BJ)": -133.0, "r²SCAN-D4": -127.4}, {"member": "Ru(dmbd)(CO)2 + CH3CH2I → Ru(C2H5)(dmbd)I(CO)2 (dmbd is 2,3-dimethylbutadiene, C6H10)", "note": "Its own record has doubts.", "ωB97M-V": -100.4, "PW6B95-D3(BJ)": -92.5, "PBE0-D3(BJ)": -87.9, "r²SCAN-D4": -92.4}, {"member": "Ru(tmm)(CO)2 + CH3CH2I → Ru(C2H5)(tmm)I(CO)2 (tmm is trimethylenemethane, C4H6)", "note": "Its own record has doubts.", "ωB97M-V": -39.7, "PW6B95-D3(BJ)": -32.8, "PBE0-D3(BJ)": -37.2, "r²SCAN-D4": -41.4}, {"member": "RuCl2(CO)2 + CH3CH2I → Ru(C2H5)Cl2I(CO)2", "note": "Its own record has doubts.", "ωB97M-V": -11.1, "PW6B95-D3(BJ)": -8.2, "PBE0-D3(BJ)": -3.4, "r²SCAN-D4": -5.6}, {"member": "RuH2(PF3)3 + CH3CH2I → RuH2(C2H5)I(PF3)3", "note": "Its own record has doubts.", "ωB97M-V": -52.7, "PW6B95-D3(BJ)": -47.3, "PBE0-D3(BJ)": -54.3, "r²SCAN-D4": -60.8}, {"member": "TaHCp2 + CH3CH2I → TaH(C2H5)Cp2I (Cp is cyclopentadienyl, C5H5) (TaHCp2 as a triplet)", "note": "Its own record has doubts.", "ωB97M-V": -190.6, "PW6B95-D3(BJ)": -207.0, "PBE0-D3(BJ)": -191.2, "r²SCAN-D4": -184.6}, {"member": "W(CO)5 + CH3CH2I → W(C2H5)I(CO)5", "note": "Its own record has doubts.", "ωB97M-V": -92.0, "PW6B95-D3(BJ)": -68.4, "PBE0-D3(BJ)": -66.1, "r²SCAN-D4": -59.1}, {"member": "WCp2 + CH3CH2I → W(C2H5)Cp2I (Cp is cyclopentadienyl, C5H5) (WCp2 as a triplet)", "note": "Its own record has doubts.", "ωB97M-V": -211.6, "PW6B95-D3(BJ)": -225.9, "PBE0-D3(BJ)": -211.0, "r²SCAN-D4": -205.6}], "agreement": {"margin": 4.0, "all methods": {"on_each_member's_sign": {"agree": 86, "disagree": 0, "too_close_to_tell": 6}, "on_each_pair's_order": {"agree": 3702, "disagree": 301, "too_close_to_tell": 183}}, "PBE0-D3(BJ) against ωB97M-V": {"on_each_member's_sign": {"agree": 88, "disagree": 0, "too_close_to_tell": 4}, "on_each_pair's_order": {"agree": 3888, "disagree": 110, "too_close_to_tell": 188}, "mean_difference": -1.38, "mean_absolute_difference_as_percent_of_the_mean_size": 6.7, "mean_absolute_difference_in_changes_between_members_as_percent_of_their_mean_size": 10.9}, "r²SCAN-D4 against ωB97M-V": {"on_each_member's_sign": {"agree": 90, "disagree": 0, "too_close_to_tell": 2}, "on_each_pair's_order": {"agree": 3742, "disagree": 268, "too_close_to_tell": 176}, "mean_difference": -14.2, "mean_absolute_difference_as_percent_of_the_mean_size": 15.9, "mean_absolute_difference_in_changes_between_members_as_percent_of_their_mean_size": 23.7}, "PW6B95-D3(BJ) against ωB97M-V": {"on_each_member's_sign": {"agree": 88, "disagree": 0, "too_close_to_tell": 3}, "on_each_pair's_order": {"agree": 3814, "disagree": 96, "too_close_to_tell": 185}, "mean_difference": 0.422, "mean_absolute_difference_as_percent_of_the_mean_size": 7.1, "mean_absolute_difference_in_changes_between_members_as_percent_of_their_mean_size": 11.2}}}, {"quantity": "the enthalpy of the fastest path's highest saddle over the free reactants at 298 K, in kJ/mol", "methods_and_checks": ["Single points in def2-TZVPD in PySCF, on ωB97X-D3(BJ) structures (or in a few cases ωB97X-V's) that the learned potential OrbMol-v2 proposed, with harmonic thermal terms. Each is one reaction of free molecules in the gas, which was listed by rule, and the pair may react faster in another way. Against measurements on small molecules, ωB97M-V missed three of our five marks. Its reaction enthalpies are off by 7 kJ/mol on average (8%) in 27 cases with no transition metal, which passed, and by 20 (24%) in 14 with one, which missed. Its 16 rates of abstraction are off threefold on average, which passed. Its 12 other rates are off twentyfold, and their changes between like cases by 106%, which missed. The worst are its only two of transition metals: Ti(NMe2)4 with NH3 is ten million times too slow, for no known reason, and Fe(CO)4 with H2, which changes spin, 20,000 times too fast. Its 20 activation energies are off by 7 kJ/mol (42%), which missed. In that order CCSD(T), which lacks that Ti case, is off by 6%, 16%, elevenfold, eightfold and 21%. Four more cases have no calculated rate. Nearly all the rates are of silanes and germanes, and none is of Mo, W, Ru, Rh or Ir, nor of an exchange between centres, a silylation, an addition to an oxo or a transfer of O."], "members": [{"member": "Co(CH2CHCH2)(CO)2 + CH3CH2I → Co(CH2CHCH2)(C2H5)I(CO)2", "note": "Its own record has doubts.", "ωB97M-V": 119.6, "PW6B95-D3(BJ)": 111.8, "PBE0-D3(BJ)": 111.0, "r²SCAN-D4": 86.4}, {"member": "Co(CO)2(NO) + CH3CH2I → Co(C2H5)I(CO)2(NO)", "note": "Its own record has doubts.", "ωB97M-V": 72.1, "PW6B95-D3(BJ)": 56.4, "PBE0-D3(BJ)": 55.6, "r²SCAN-D4": 29.1}, {"member": "Co(CO)3 + CH3CH2I → Co(C2H5)I(CO)3", "note": "Its own record has doubts.", "ωB97M-V": 63.6, "PW6B95-D3(BJ)": 52.9, "PBE0-D3(BJ)": 51.0, "r²SCAN-D4": 14.8}, {"member": "CoCl2 + CH3CH2I → Co(C2H5)Cl2I (CoCl2 as a quartet)", "note": "Its own record has doubts.", "ωB97M-V": 95.8, "PW6B95-D3(BJ)": 64.9, "PBE0-D3(BJ)": 57.9, "r²SCAN-D4": -9.9}, {"member": "CoCp(CO) + CH3CH2I → Co(C2H5)CpI(CO) (Cp is cyclopentadienyl, C5H5) (CoCp(CO) as a triplet)", "note": "Its own record has doubts.", "ωB97M-V": 55.7, "PW6B95-D3(BJ)": 49.2, "PBE0-D3(BJ)": 49.9, "r²SCAN-D4": 23.6}, {"member": "Cu(acac) + CH3CH2I → Cu(C2H5)(acac)I (acac is acetylacetonate, C5H7O2)", "note": "Its own record has doubts.", "ωB97M-V": -22.5, "PW6B95-D3(BJ)": -36.0, "PBE0-D3(BJ)": -40.3, "r²SCAN-D4": -81.7}, {"member": "Cu(hfac) + CH3CH2I → Cu(C2H5)(hfac)I (hfac is hexafluoroacetylacetonate, C5HO2F6)", "note": "Its own record has doubts.", "ωB97M-V": -30.3, "PW6B95-D3(BJ)": -44.2, "PBE0-D3(BJ)": -48.0, "r²SCAN-D4": -93.6}, {"member": "CuCp + CH3CH2I → Cu(C2H5)CpI (Cp is cyclopentadienyl, C5H5)", "note": "Its own record has doubts.", "ωB97M-V": -24.6, "PW6B95-D3(BJ)": -41.9, "PBE0-D3(BJ)": -48.9, "r²SCAN-D4": -93.5}, {"member": "Ir(C2H4)(acac) + CH3CH2I → Ir(C2H4)(C2H5)(acac)I (acac is acetylacetonate, C5H7O2)", "note": "Its own record has doubts.", "ωB97M-V": -41.2, "PW6B95-D3(BJ)": -51.3, "PBE0-D3(BJ)": -54.4, "r²SCAN-D4": -64.3}, {"member": "Ir(C2H4)Cp + CH3CH2I → Ir(C2H4)(C2H5)CpI (Cp is cyclopentadienyl, C5H5)", "note": "Its own record has doubts.", "ωB97M-V": 13.4, "PW6B95-D3(BJ)": 4.3, "PBE0-D3(BJ)": 1.2, "r²SCAN-D4": -5.2}, {"member": "Ir(CH2CHCH2)(CO)2 + CH3CH2I → Ir(CH2CHCH2)(C2H5)I(CO)2", "note": "Its own record has doubts.", "ωB97M-V": 139.5, "PW6B95-D3(BJ)": 133.4, "PBE0-D3(BJ)": 129.3, "r²SCAN-D4": 122.9}, {"member": "Ir(CH2CHCH2)(CO)3 + CH3CH2I → Ir(CH2CHCH2)(C2H5)I(CO)3", "note": "Its own record has doubts.", "ωB97M-V": 173.3, "PW6B95-D3(BJ)": 157.4, "PBE0-D3(BJ)": 161.5, "r²SCAN-D4": 150.7}, {"member": "Ir(Me-amd)(CO) + CH3CH2I → Ir(Me-amd)(C2H5)I(CO) (Me-amd is N,N'-dimethylacetamidinate, C4H9N2)", "note": "Its own record has doubts.", "ωB97M-V": -50.0, "PW6B95-D3(BJ)": -58.3, "PBE0-D3(BJ)": -65.0, "r²SCAN-D4": -72.2}, {"member": "Ir(Me-amd)(CO)2 + CH3CH2I → Ir(Me-amd)(C2H5)I(CO)2 (Me-amd is N,N'-dimethylacetamidinate, C4H9N2)", "note": "Its own record has doubts.", "ωB97M-V": 163.0, "PW6B95-D3(BJ)": 152.4, "PBE0-D3(BJ)": 149.0, "r²SCAN-D4": 137.2}, {"member": "Ir(acac)(CO) + CH3CH2I → Ir(C2H5)(acac)I(CO) (acac is acetylacetonate, C5H7O2)", "note": "Its own record has doubts.", "ωB97M-V": -51.0, "PW6B95-D3(BJ)": -59.6, "PBE0-D3(BJ)": -63.9, "r²SCAN-D4": -70.1}, {"member": "Ir(acac)(CO)2 + CH3CH2I → Ir(C2H5)(acac)I(CO)2 (acac is acetylacetonate, C5H7O2)", "note": "Its own record has doubts.", "ωB97M-V": 172.7, "PW6B95-D3(BJ)": 164.9, "PBE0-D3(BJ)": 163.5, "r²SCAN-D4": 150.3}, {"member": "Ir(acac)(cod) + CH3CH2I → Ir(C2H5)(acac)(cod)I (acac is acetylacetonate, C5H7O2) (cod is 1,5-cyclooctadiene, C8H12)", "note": "Its own record has doubts.", "ωB97M-V": 129.3, "PW6B95-D3(BJ)": 119.1, "PBE0-D3(BJ)": 120.9, "r²SCAN-D4": 106.8}, {"member": "Ir(hfac)(CO) + CH3CH2I → Ir(C2H5)(hfac)I(CO) (hfac is hexafluoroacetylacetonate, C5HO2F6)", "note": "Its own record has doubts.", "ωB97M-V": -64.7, "PW6B95-D3(BJ)": -74.1, "PBE0-D3(BJ)": -78.1, "r²SCAN-D4": -85.4}, {"member": "Ir(hfac)(CO)2 + CH3CH2I → Ir(C2H5)(hfac)I(CO)2 (hfac is hexafluoroacetylacetonate, C5HO2F6)", "note": "Its own record has doubts.", "ωB97M-V": 145.2, "PW6B95-D3(BJ)": 136.4, "PBE0-D3(BJ)": 138.8, "r²SCAN-D4": 129.1}, {"member": "IrCl(CO)2 + CH3CH2I → Ir(C2H5)ClI(CO)2", "note": "Its own record has doubts.", "ωB97M-V": 7.1, "PW6B95-D3(BJ)": 0.8, "PBE0-D3(BJ)": 0.9, "r²SCAN-D4": -3.4}, {"member": "IrCl(CO)3 + CH3CH2I → Ir(C2H5)ClI(CO)3", "note": "Its own record has doubts.", "ωB97M-V": 144.0, "PW6B95-D3(BJ)": 136.5, "PBE0-D3(BJ)": 131.7, "r²SCAN-D4": 121.3}, {"member": "IrCl3 + CH3CH2I → Ir(C2H5)Cl3I (IrCl3 as a triplet)", "note": "Its own record has doubts.", "ωB97M-V": -12.6, "PW6B95-D3(BJ)": -26.6, "PBE0-D3(BJ)": -30.2, "r²SCAN-D4": -39.5}, {"member": "IrH(CO)3 + CH3CH2I → IrH(C2H5)I(CO)3", "note": "Its own record has doubts.", "ωB97M-V": 110.1, "PW6B95-D3(BJ)": 103.9, "PBE0-D3(BJ)": 96.4, "r²SCAN-D4": 86.1}, {"member": "IrH(PF3)3 + CH3CH2I → IrH(C2H5)I(PF3)3", "note": "Its own record has doubts.", "ωB97M-V": 66.5, "PW6B95-D3(BJ)": 60.7, "PBE0-D3(BJ)": 58.1, "r²SCAN-D4": 52.7}, {"member": "Mo(C6H6)(CO)2 + CH3CH2I → Mo(C2H5)(C6H6)I(CO)2 (C6H6 is benzene, C6H6)", "note": "Its own record has doubts.", "ωB97M-V": 27.6, "PW6B95-D3(BJ)": 8.0, "PBE0-D3(BJ)": 8.8, "r²SCAN-D4": -0.1}, {"member": "Mo(CH2CHCH2)Cp(CO) + CH3CH2I → Mo(CH2CHCH2)(C2H5)CpI(CO) (Cp is cyclopentadienyl, C5H5)", "note": "Its own record has doubts.", "ωB97M-V": 70.4, "PW6B95-D3(BJ)": 40.2, "PBE0-D3(BJ)": 47.9, "r²SCAN-D4": 38.1}, {"member": "Mo(CH2CHCHCH2)2 + CH3CH2I → Mo(CH2CHCHCH2)2(C2H5)I (Mo(CH2CHCHCH2)2 as a triplet)", "note": "Its own record has doubts.", "ωB97M-V": 5.4, "PW6B95-D3(BJ)": -5.9, "PBE0-D3(BJ)": 11.1, "r²SCAN-D4": 18.2}, {"member": "Mo(CO)5 + CH3CH2I → Mo(C2H5)I(CO)5", "note": "Its own record has doubts.", "ωB97M-V": 67.2, "PW6B95-D3(BJ)": 50.6, "PBE0-D3(BJ)": 55.0, "r²SCAN-D4": 51.4}, {"member": "MoCp(CO)(NO) + CH3CH2I → Mo(C2H5)CpI(CO)(NO) (Cp is cyclopentadienyl, C5H5)", "note": "Its own record has doubts.", "ωB97M-V": 12.0, "PW6B95-D3(BJ)": -6.1, "PBE0-D3(BJ)": -6.5, "r²SCAN-D4": -16.6}, {"member": "MoHCp(CO)2 + CH3CH2I → MoH(C2H5)CpI(CO)2 (Cp is cyclopentadienyl, C5H5)", "note": "Its own record has doubts.", "ωB97M-V": 34.8, "PW6B95-D3(BJ)": 15.0, "PBE0-D3(BJ)": 16.3, "r²SCAN-D4": 6.1}, {"member": "NbCp(CO)3 + CH3CH2I → Nb(C2H5)CpI(CO)3 (Cp is cyclopentadienyl, C5H5)", "note": "Its own record has doubts.", "ωB97M-V": 29.3, "PW6B95-D3(BJ)": 2.8, "PBE0-D3(BJ)": 8.1, "r²SCAN-D4": -0.7}, {"member": "Ni(CO)3 + CH3CH2I → Ni(C2H5)I(CO)3", "note": "Its own record has doubts.", "ωB97M-V": 100.5, "PW6B95-D3(BJ)": 92.5, "PBE0-D3(BJ)": 90.9, "r²SCAN-D4": 67.7}, {"member": "Ni(PF3)3 + CH3CH2I → Ni(C2H5)I(PF3)3", "note": "Its own record has doubts.", "ωB97M-V": 60.2, "PW6B95-D3(BJ)": 50.6, "PBE0-D3(BJ)": 47.3, "r²SCAN-D4": 23.1}, {"member": "NiCl2 + CH3CH2I → Ni(C2H5)Cl2I (NiCl2 as a triplet) (Ni(C2H5)Cl2I as a triplet)", "note": "Its own record has doubts.", "ωB97M-V": 116.7, "PW6B95-D3(BJ)": 87.5, "PBE0-D3(BJ)": 84.5, "r²SCAN-D4": 24.8}, {"member": "Pt(CH2CHCH2)2 + CH3CH2I → Pt(CH2CHCH2)2(C2H5)I", "note": "Its own record has doubts.", "ωB97M-V": 129.7, "PW6B95-D3(BJ)": 124.3, "PBE0-D3(BJ)": 120.5, "r²SCAN-D4": 113.6}, {"member": "Pt(CH3)2 + CH3CH2I → Pt(C2H5)(CH3)2I", "note": "Its own record has doubts.", "ωB97M-V": -15.4, "PW6B95-D3(BJ)": -19.6, "PBE0-D3(BJ)": -28.0, "r²SCAN-D4": -39.7}, {"member": "Pt(CH3)2(CO) + CH3CH2I → Pt(C2H5)(CH3)2I(CO)", "note": "Its own record has doubts.", "ωB97M-V": 35.1, "PW6B95-D3(BJ)": 32.6, "PBE0-D3(BJ)": 27.6, "r²SCAN-D4": 20.5}, {"member": "Pt(CH3)2(CO)2 + CH3CH2I → Pt(C2H5)(CH3)2I(CO)2", "note": "Its own record has doubts.", "ωB97M-V": 199.1, "PW6B95-D3(BJ)": 188.6, "PBE0-D3(BJ)": 190.4, "r²SCAN-D4": 179.7}, {"member": "Pt(CH3)2(cod) + CH3CH2I → Pt(C2H5)(CH3)2(cod)I (cod is 1,5-cyclooctadiene, C8H12)", "note": "Its own record has doubts.", "ωB97M-V": 153.5, "PW6B95-D3(BJ)": 142.0, "PBE0-D3(BJ)": 149.3, "r²SCAN-D4": 144.7}, {"member": "Pt(PF3)3 + CH3CH2I → Pt(C2H5)I(PF3)3", "note": "Its own record has doubts.", "ωB97M-V": 105.9, "PW6B95-D3(BJ)": 97.9, "PBE0-D3(BJ)": 94.4, "r²SCAN-D4": 85.9}, {"member": "Pt(acac)2 + CH3CH2I → Pt(C2H5)(acac)2I (acac is acetylacetonate, C5H7O2)", "note": "Its own record has doubts.", "ωB97M-V": 173.8, "PW6B95-D3(BJ)": 166.2, "PBE0-D3(BJ)": 169.8, "r²SCAN-D4": 160.3}, {"member": "PtCl2(CO) + CH3CH2I → Pt(C2H5)Cl2I(CO)", "note": "Its own record has doubts.", "ωB97M-V": 3.5, "PW6B95-D3(BJ)": -3.0, "PBE0-D3(BJ)": -0.5, "r²SCAN-D4": -5.9}, {"member": "Rh(C2H4)(acac) + CH3CH2I → Rh(C2H4)(C2H5)(acac)I (acac is acetylacetonate, C5H7O2)", "note": "Its own record has doubts.", "ωB97M-V": -20.4, "PW6B95-D3(BJ)": -31.3, "PBE0-D3(BJ)": -33.5, "r²SCAN-D4": -54.5}, {"member": "Rh(C2H4)2(acac) + CH3CH2I → Rh(C2H4)2(C2H5)(acac)I (acac is acetylacetonate, C5H7O2)", "note": "Its own record has doubts.", "ωB97M-V": 144.1, "PW6B95-D3(BJ)": 129.6, "PBE0-D3(BJ)": 135.7, "r²SCAN-D4": 112.5}, {"member": "Rh(C2H4)Cp + CH3CH2I → Rh(C2H4)(C2H5)CpI (Cp is cyclopentadienyl, C5H5)", "note": "Its own record has doubts.", "ωB97M-V": 14.0, "PW6B95-D3(BJ)": 2.1, "PBE0-D3(BJ)": -0.4, "r²SCAN-D4": -16.2}, {"member": "Rh(CH2CHCH2)(CO) + CH3CH2I → Rh(CH2CHCH2)(C2H5)I(CO)", "note": "Its own record has doubts.", "ωB97M-V": -30.0, "PW6B95-D3(BJ)": -32.9, "PBE0-D3(BJ)": -40.9, "r²SCAN-D4": -56.1}, {"member": "Rh(CH2CHCH2)(CO)2 + CH3CH2I → Rh(CH2CHCH2)(C2H5)I(CO)2", "note": "Its own record has doubts.", "ωB97M-V": 145.1, "PW6B95-D3(BJ)": 135.1, "PBE0-D3(BJ)": 134.9, "r²SCAN-D4": 120.8}, {"member": "Rh(EtCp)(CO) + CH3CH2I → Rh(C2H5)(EtCp)I(CO) (EtCp is ethylcyclopentadienyl, C7H9)", "note": "Its own record has doubts.", "ωB97M-V": -11.5, "PW6B95-D3(BJ)": -23.7, "PBE0-D3(BJ)": -28.4, "r²SCAN-D4": -42.3}, {"member": "Rh(Me-amd)(CO) + CH3CH2I → Rh(Me-amd)(C2H5)I(CO) (Me-amd is N,N'-dimethylacetamidinate, C4H9N2)", "note": "Its own record has doubts.", "ωB97M-V": -34.8, "PW6B95-D3(BJ)": -43.8, "PBE0-D3(BJ)": -48.6, "r²SCAN-D4": -66.5}, {"member": "Rh(Me-amd)(CO)2 + CH3CH2I → Rh(Me-amd)(C2H5)I(CO)2 (Me-amd is N,N'-dimethylacetamidinate, C4H9N2)", "note": "Its own record has doubts.", "ωB97M-V": 161.7, "PW6B95-D3(BJ)": 148.2, "PBE0-D3(BJ)": 149.0, "r²SCAN-D4": 132.6}, {"member": "Rh(acac)(CO) + CH3CH2I → Rh(C2H5)(acac)I(CO) (acac is acetylacetonate, C5H7O2)", "note": "Its own record has doubts.", "ωB97M-V": -27.7, "PW6B95-D3(BJ)": -36.7, "PBE0-D3(BJ)": -40.9, "r²SCAN-D4": -58.2}, {"member": "Rh(acac)(cod) + CH3CH2I → Rh(C2H5)(acac)(cod)I (acac is acetylacetonate, C5H7O2) (cod is 1,5-cyclooctadiene, C8H12)", "note": "Its own record has doubts.", "ωB97M-V": 138.1, "PW6B95-D3(BJ)": 126.0, "PBE0-D3(BJ)": 129.4, "r²SCAN-D4": 108.2}, {"member": "Rh(hfac)(CO) + CH3CH2I → Rh(C2H5)(hfac)I(CO) (hfac is hexafluoroacetylacetonate, C5HO2F6)", "note": "Its own record has doubts.", "ωB97M-V": -37.0, "PW6B95-D3(BJ)": -47.9, "PBE0-D3(BJ)": -52.0, "r²SCAN-D4": -72.4}, {"member": "Rh(hfac)(CO)2 + CH3CH2I → Rh(C2H5)(hfac)I(CO)2 (hfac is hexafluoroacetylacetonate, C5HO2F6)", "note": "Its own record has doubts.", "ωB97M-V": 136.8, "PW6B95-D3(BJ)": 126.7, "PBE0-D3(BJ)": 127.7, "r²SCAN-D4": 110.3}, {"member": "RhCl(CO) + CH3CH2I → Rh(C2H5)ClI(CO) (RhCl(CO) as a triplet)", "note": "Its own record has doubts.", "ωB97M-V": -20.0, "PW6B95-D3(BJ)": -43.4, "PBE0-D3(BJ)": -40.6, "r²SCAN-D4": -71.6}, {"member": "RhCl(CO)2 + CH3CH2I → Rh(C2H5)ClI(CO)2", "note": "Its own record has doubts.", "ωB97M-V": 13.0, "PW6B95-D3(BJ)": 2.4, "PBE0-D3(BJ)": 3.6, "r²SCAN-D4": -11.4}, {"member": "RhCl(PF3) + CH3CH2I → Rh(C2H5)ClI(PF3) (RhCl(PF3) as a triplet)", "note": "Its own record has doubts.", "ωB97M-V": -34.9, "PW6B95-D3(BJ)": -56.4, "PBE0-D3(BJ)": -51.7, "r²SCAN-D4": -82.4}, {"member": "RhCl(PF3)2 + CH3CH2I → Rh(C2H5)ClI(PF3)2", "note": "Its own record has doubts.", "ωB97M-V": 5.2, "PW6B95-D3(BJ)": -9.3, "PBE0-D3(BJ)": -7.5, "r²SCAN-D4": -20.4}, {"member": "RhCl3 + CH3CH2I → Rh(C2H5)Cl3I (Rh(C2H5)Cl3I as a triplet)", "note": "Its own record has doubts.", "ωB97M-V": 39.3, "PW6B95-D3(BJ)": 12.3, "PBE0-D3(BJ)": 6.7, "r²SCAN-D4": -27.3}, {"member": "RhCp(CO) + CH3CH2I → Rh(C2H5)CpI(CO) (Cp is cyclopentadienyl, C5H5)", "note": "Its own record has doubts.", "ωB97M-V": -14.8, "PW6B95-D3(BJ)": -27.2, "PBE0-D3(BJ)": -31.6, "r²SCAN-D4": -47.6}, {"member": "RhH(CO)3 + CH3CH2I → RhH(C2H5)I(CO)3", "note": "Its own record has doubts.", "ωB97M-V": 117.9, "PW6B95-D3(BJ)": 111.0, "PBE0-D3(BJ)": 107.6, "r²SCAN-D4": 89.8}, {"member": "Ru(C2H5)Cp(CO) + CH3CH2I → Ru(C2H5)2CpI(CO) (Cp is cyclopentadienyl, C5H5)", "note": "Its own record has doubts.", "ωB97M-V": 106.5, "PW6B95-D3(BJ)": 91.9, "PBE0-D3(BJ)": 93.4, "r²SCAN-D4": 80.2}, {"member": "Ru(CH2CHCH2)2 + CH3CH2I → Ru(CH2CHCH2)2(C2H5)I", "note": "Its own record has doubts.", "ωB97M-V": -41.9, "PW6B95-D3(BJ)": -44.4, "PBE0-D3(BJ)": -48.7, "r²SCAN-D4": -51.6}, {"member": "Ru(CH2CHCHCH2)(CO)2 + CH3CH2I → Ru(CH2CHCHCH2)(C2H5)I(CO)2", "note": "Its own record has doubts.", "ωB97M-V": 59.6, "PW6B95-D3(BJ)": 50.5, "PBE0-D3(BJ)": 50.8, "r²SCAN-D4": 44.3}, {"member": "Ru(CH3)Cp(CO) + CH3CH2I → Ru(C2H5)(CH3)CpI(CO) (Cp is cyclopentadienyl, C5H5)", "note": "Its own record has doubts.", "ωB97M-V": 44.9, "PW6B95-D3(BJ)": 30.5, "PBE0-D3(BJ)": 28.3, "r²SCAN-D4": 17.0}, {"member": "Ru(CO)3 + CH3CH2I → Ru(C2H5)I(CO)3", "note": "Its own record has doubts.", "ωB97M-V": -69.7, "PW6B95-D3(BJ)": -67.6, "PBE0-D3(BJ)": -72.7, "r²SCAN-D4": -80.8}, {"member": "Ru(CO)4 + CH3CH2I → Ru(C2H5)I(CO)4", "note": "Its own record has doubts.", "ωB97M-V": 59.5, "PW6B95-D3(BJ)": 51.8, "PBE0-D3(BJ)": 47.6, "r²SCAN-D4": 39.6}, {"member": "Ru(Me-amd)2(CO) + CH3CH2I → Ru(Me-amd)2(C2H5)I(CO) (Me-amd is N,N'-dimethylacetamidinate, C4H9N2)", "note": "Its own record has doubts.", "ωB97M-V": 57.9, "PW6B95-D3(BJ)": 48.6, "PBE0-D3(BJ)": 51.8, "r²SCAN-D4": 34.7}, {"member": "Ru(acac)2(CO) + CH3CH2I → Ru(C2H5)(acac)2I(CO) (acac is acetylacetonate, C5H7O2)", "note": "Its own record has doubts.", "ωB97M-V": 85.9, "PW6B95-D3(BJ)": 82.2, "PBE0-D3(BJ)": 88.5, "r²SCAN-D4": 59.8}, {"member": "Ru(cod)(CO)2 + CH3CH2I → Ru(C2H5)(cod)I(CO)2 (cod is 1,5-cyclooctadiene, C8H12)", "note": "Its own record has doubts.", "ωB97M-V": 60.9, "PW6B95-D3(BJ)": 57.0, "PBE0-D3(BJ)": 57.7, "r²SCAN-D4": 56.4}, {"member": "Ru(dmbd)(CO)2 + CH3CH2I → Ru(C2H5)(dmbd)I(CO)2 (dmbd is 2,3-dimethylbutadiene, C6H10)", "note": "Its own record has doubts.", "ωB97M-V": 54.1, "PW6B95-D3(BJ)": 43.3, "PBE0-D3(BJ)": 46.2, "r²SCAN-D4": 39.5}, {"member": "Ru(tmm)(CO)2 + CH3CH2I → Ru(C2H5)(tmm)I(CO)2 (tmm is trimethylenemethane, C4H6)", "note": "Its own record has doubts.", "ωB97M-V": 60.0, "PW6B95-D3(BJ)": 51.5, "PBE0-D3(BJ)": 50.8, "r²SCAN-D4": 42.4}, {"member": "RuCl2(CO)2 + CH3CH2I → Ru(C2H5)Cl2I(CO)2", "note": "Its own record has doubts.", "ωB97M-V": 27.7, "PW6B95-D3(BJ)": 27.1, "PBE0-D3(BJ)": 33.6, "r²SCAN-D4": 33.7}, {"member": "RuH2(PF3)3 + CH3CH2I → RuH2(C2H5)I(PF3)3", "note": "Its own record has doubts.", "ωB97M-V": 70.1, "PW6B95-D3(BJ)": 61.1, "PBE0-D3(BJ)": 62.4, "r²SCAN-D4": 52.7}, {"member": "W(CO)5 + CH3CH2I → W(C2H5)I(CO)5", "note": "Its own record has doubts.", "ωB97M-V": 49.4, "PW6B95-D3(BJ)": 34.2, "PBE0-D3(BJ)": 38.8, "r²SCAN-D4": 36.9}], "agreement": {"margin": 4.0, "all methods": {"on_each_member's_sign": {"agree": 63, "disagree": 8, "too_close_to_tell": 4}, "on_each_pair's_order": {"agree": 2454, "disagree": 155, "too_close_to_tell": 166}}, "PW6B95-D3(BJ) against ωB97M-V": {"on_each_member's_sign": {"agree": 67, "disagree": 3, "too_close_to_tell": 5}, "on_each_pair's_order": {"agree": 2604, "disagree": 25, "too_close_to_tell": 146}, "mean_difference": -11.4, "mean_absolute_difference_as_percent_of_the_mean_size": 16.2, "mean_absolute_difference_in_changes_between_members_as_percent_of_their_mean_size": 8.6}, "PBE0-D3(BJ) against ωB97M-V": {"on_each_member's_sign": {"agree": 68, "disagree": 2, "too_close_to_tell": 5}, "on_each_pair's_order": {"agree": 2597, "disagree": 22, "too_close_to_tell": 156}, "mean_difference": -12.1, "mean_absolute_difference_as_percent_of_the_mean_size": 17.7, "mean_absolute_difference_in_changes_between_members_as_percent_of_their_mean_size": 9.3}, "r²SCAN-D4 against ωB97M-V": {"on_each_member's_sign": {"agree": 64, "disagree": 7, "too_close_to_tell": 4}, "on_each_pair's_order": {"agree": 2482, "disagree": 144, "too_close_to_tell": 149}, "mean_difference": -27.7, "mean_absolute_difference_as_percent_of_the_mean_size": 39.9, "mean_absolute_difference_in_changes_between_members_as_percent_of_their_mean_size": 22.2}}}]}